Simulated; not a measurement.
{"series": "Clean interfaces of conductors with N-terminated TiN(111)", "what_changes": "the wire, with the strain and turn that fit the partner to it", "about": "These values are gathered from the members' own records, and the series may have further members that aren't given here. A pair of members is compared in the methods that have both. The methods disagree on it if two put it in opposite orders, each by more than any stated margin, and it's otherwise too close to tell if one is within that margin. Signs are counted likewise. A percentage is null where the mean size is within the margin. Agreement between methods doesn't show that they're right.", "quantities": [{"quantity": "the work of adhesion, in J/m²", "methods_and_checks": ["The other methods are single points on those structures, scaled to their own volumes of the wire. This sort missed its lab check, of works of adhesion. Differences between pairs were off by 1.35 J/m², or 143% of their measured size. Ours was the weakest of the one to three interfaces that we calculated for a pair. Those are at 0 K, and their bare faces can be far more reactive than real ones, while most measurements were made hot."], "members": [{"member": "coincidence interface of B20 CoSi(001) with N-terminated TiN(111)", "note": "The superlattice has an electronic state 0.53 eV below the one in which it was relaxed. The works take that state, with no new relaxation. For the superlattice the DFT code warned of changed_order (in r²SCAN+rVV10), lost_moment (in PBEsol and RPBE) and unconfirmed_state (in RPBE). For the parted cell the DFT code warned of changed_order (in r²SCAN+rVV10), lost_moment (in PBEsol and RPBE) and unconfirmed_state (in r²SCAN, r²SCAN+rVV10 and RPBE). For the cell that is parted in the wire the DFT code warned of changed_order (in r²SCAN, r²SCAN+rVV10 and PBEsol), changed_spin (in PBEsol), lost_moment (in PBEsol and RPBE) and unconfirmed_state (in r²SCAN and r²SCAN+rVV10). For the parted cell with a perfect face the DFT code warned of lost_moment (in PBEsol and RPBE) and unconfirmed_state (in r²SCAN, r²SCAN+rVV10 and RPBE).", "r²SCAN": 1.67, "r²SCAN+rVV10": 2.29, "PBEsol": 2.24, "RPBE": 1.13}, {"member": "coincidence interface of Ir(111) with N-terminated TiN(111)", "r²SCAN": 1.86, "r²SCAN+rVV10": 2.51, "PBEsol": 2.22, "RPBE": 1.18}, {"member": "coincidence interface of Cu(111) with N-terminated TiN(111)", "r²SCAN": 2.07, "r²SCAN+rVV10": 2.73, "PBEsol": 2.41, "RPBE": 1.06}, {"member": "coincidence interface of Rh(111) with N-terminated TiN(111)", "r²SCAN": 2.13, "r²SCAN+rVV10": 2.85, "PBEsol": 2.64, "RPBE": 1.33}, {"member": "coincidence interface of Si-terminated NiSi2(111) with N-terminated TiN(111)", "note": "The searches didn't all end on one form, so a lower one may have been missed. At this strain the bare N-terminated face is metastable. ", "r²SCAN": 2.26, "r²SCAN+rVV10": 2.8, "PBEsol": 2.69, "RPBE": 1.58}, {"member": "coincidence interface of tetragonal MoSi2(110) with N-terminated TiN(111)", "note": "The searches didn't all end on one form, so a lower one may have been missed.", "r²SCAN": 2.27, "r²SCAN+rVV10": 2.82, "PBEsol": 2.86, "RPBE": 1.73}, {"member": "coincidence interface of tetragonal WSi2(110) with N-terminated TiN(111)", "note": "The searches didn't all end on one form, so a lower one may have been missed. For the cell that is parted in the wire the DFT code warned of lost_moment (in PBEsol). ", "r²SCAN": 2.51, "r²SCAN+rVV10": 3.05, "PBEsol": 3.02, "RPBE": 1.96}, {"member": "coincidence interface of Ru(0001) with N-terminated TiN(111)", "note": "For the cell that is parted in the wire the DFT code warned of lost_moment (in PBEsol and RPBE).", "r²SCAN": 2.63, "r²SCAN+rVV10": 3.36, "PBEsol": 3.21, "RPBE": 1.86}, {"member": "coincidence interface of RuAl(110) with N-terminated TiN(111)", "note": "For the cell that is parted in the wire the DFT code warned of lost_moment (in PBEsol).", "r²SCAN": 2.64, "r²SCAN+rVV10": 3.27, "PBEsol": 3.21, "RPBE": 1.91}, {"member": "coincidence interface of hcp Co(0001) with N-terminated TiN(111)"}, {"member": "coincidence interface of C54 TiSi2(001) with N-terminated TiN(111)", "note": "The partner is strained by up to 3.6%, which a thick film wouldn't be. The searches didn't all end on one form, so a lower one may have been missed. For the cell that is parted in the wire the DFT code warned of lost_moment (in PBEsol) and unconfirmed_state (in PBEsol and RPBE). At this strain the bare N-terminated face is metastable. ", "r²SCAN": 3.46, "r²SCAN+rVV10": 4.02, "PBEsol": 4.02, "RPBE": 2.71}, {"member": "coincidence interface of Al(111) with N-terminated TiN(111)", "r²SCAN": 3.92, "r²SCAN+rVV10": 4.43, "PBEsol": 4.35, "RPBE": 3.03}, {"member": "coincidence interface of W(110) with N-terminated TiN(111)", "note": "For the cell that is parted in the wire the DFT code warned of unconfirmed_nonmagnetic_state (in r²SCAN and r²SCAN+rVV10).", "r²SCAN": 4.57, "r²SCAN+rVV10": 5.35, "PBEsol": 5.53, "RPBE": 3.82}, {"member": "coincidence interface of Al3Sc(111) with N-terminated TiN(111)", "note": "The partner is strained by up to 3.4%, which a thick film wouldn't be. At this strain the bare N-terminated face is metastable. ", "r²SCAN": 4.72, "r²SCAN+rVV10": 5.27, "PBEsol": 5.29, "RPBE": 3.75}, {"member": "coincidence interface of Mo(110) with N-terminated TiN(111)", "r²SCAN": 4.75, "r²SCAN+rVV10": 5.5, "PBEsol": 5.73, "RPBE": 3.98}]}]}